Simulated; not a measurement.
{"formula": "Rh3PtZn4", "space_group": "R-3m", "property": "plasma frequency and Fermi velocity", "method": {"name": "r²SCAN", "program": "The DFT code and BoltzTraP2 26.3.1", "known_error": "In our tests on 28 metals, its plasma frequencies missed the measured ones by 13% in the median and were mostly too high, most of all in the magnets Fe and FeSn, at 1.7 and 2.6 times the measured."}, "notes": ["BoltzTraP2 interpolated the bands from 213 irreducible k-points. The sums over the Fermi surface are at 300 K, without spin–orbit coupling. The plasma frequency is Drude's, unscreened. All electrons are taken to have one mean free path λ, which isn't calculated. Correlations that make electrons heavier are left out."], "structure": {"cell": {"a": 4.237, "c": 20.781}, "sites": [["Rh", "3a", 0, 0, 0], ["Rh", "6c", 0, 0, 0.2493], ["Pt", "3b", 0, 0, 0.5], ["Zn", "6c", 0, 0, 0.1237], ["Zn", "6c", 0, 0, 0.3738]], "relaxed_in": "r²SCAN", "starting_structure": "a guess, made by putting other elements into another crystal's structure, and relaxing or resizing it with learned potentials"}, "values": {"plasma_frequency_eV": 6.15, "rms_fermi_velocity_1e5_m_per_s": 7.18, "resistivity_times_mean_free_path_1e-16_ohm_m2": 10.1, "lowest_plasma_frequency_eV": 5.93, "highest_plasma_frequency_eV": 6.26, "resistivity_times_mean_free_path_along_best_axis_1e-16_ohm_m2": 9.85, "resistivity_times_mean_free_path_along_worst_axis_1e-16_ohm_m2": 10.5}, "ground_state": {"method": "r²SCAN", "program": "dft", "energy_above_hull_meV_per_atom": 0, "magnetic_order": "none"}, "notes_on_the_results": {"notes": ["The plasma frequency is 6.26 eV in the ab plane and 5.93 along c, with a root mean square of 6.15. On their own k-mesh, these sums have 0.38 states per eV and atom at the Fermi level.", "The resistivity times λ is 9.85 × 10⁻¹⁶ Ω m² in the ab plane and 10.5 along c, with a harmonic mean of 10.1."]}, "run_times": {"this_property": ["r²SCAN single point with band energies (8 atoms, 500 k-points, bands at 98 k-points): 19 s on 4 vCPUs (AMD EPYC).", "r²SCAN single point with band energies, 2 runs (8 atoms, 500 k-points): 8 s (bands at 213 k-points) and 12 s (bands at 320 k-points) on 16 vCPUs (AMD EPYC).", "BoltzTraP2, band interpolation and Boltzmann transport, 2 runs (8 atoms, 7 bands): 14 s (98 irreducible k-points) and 21 s (213 irreducible k-points) on 4 vCPUs (AMD EPYC).", "Together these used 8.9 vCPU-minutes."]}}